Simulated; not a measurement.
{"formula": "LaIr3P", "space_group": "I4mm", "property": "orbital make-up of the electronic states", "method": {"name": "r²SCAN, with Löwdin's projections of the states", "program": "our DFT code", "known_error": "In our tests on 61 crystals, our DFT code and VASP agreed within 0.05 eV on a centre and 1 point on a share nine times in ten, but another choice of orbitals often changes a share by 10 to 60% of itself, and typically moves a centre by 0.1 eV, or by 0.3 for an early metal's d and 0.7 for a metal's p."}, "notes": ["Our DFT code projects the states on free atoms' orbitals, made orthogonal by Löwdin's method, and our own script averages over energy, so counts and shares are approximate.", "A shell's centre is the mean energy of the middle 80% of its filled states, over all its element's atoms, and its marks are the means around their 10% and 90% points. Its count includes its share of the bonds, so a formally empty shell has one too.", "Energies are from the Fermi level, and states are counted down to −12 eV, or −17 for La 5d and P 3p. A shell may have gaps between its marks, so its centre is a mean and needn't be a level. Weight in a distant band can pull a mark far out, and the centre too.", "Densities of states are of both spins, and are converged to about 5%, except beside narrow peaks and in dips. Those at the Fermi level are averaged over about 0.1 eV, so beside a steep edge they take in its tail.", "The rest of the states lies in shells that aren't named, such as most elements' outer s, or in no orbital, as between the atoms. Most metals' empty p shells aren't projected on, so their neighbours' counts and shares take in part of that weight.", "The d shell of La is wide enough to take in part of the neighbours' states, so its weight in the filled states and at the Fermi level can be too high.", "The f shell of La is empty in the free atom, so its count is mixed in from other states, and its weight in the filled states and at the Fermi level depends much on the projection.", "These states are calculated without spin–orbit coupling, which would split Ir 5d."], "values": {"filled_shells": {"La 5d": {"electrons_per_atom": 2.2, "centre_eV": -2.98, "lower_mark_eV": -7.7, "upper_mark_eV": -0.7}, "La 4f": {"electrons_per_atom": 0.3, "centre_eV": -1.71, "lower_mark_eV": -4.6, "upper_mark_eV": -0.3}, "Ir 5d": {"electrons_per_atom": 7.9, "centre_eV": -2.78, "lower_mark_eV": -5.3, "upper_mark_eV": -0.6}, "P 3p": {"electrons_per_atom": 3.3, "centre_eV": -5.51, "lower_mark_eV": -7.2, "upper_mark_eV": -2.1}}, "states_at_the_fermi_level_per_eV_per_atom": 0.5, "mean_states_per_eV_per_atom_in_ranges_from_the_fermi_level": {"−1.5 to 0 eV": 1.06, "−0.3 to 0 eV": 0.94, "0 to 0.3 eV": 0.41, "0 to 1.5 eV": 0.42}, "shares_at_the_fermi_level_percent": {"Ir 5d": 71, "La 5d": 7, "P 3p": 6, "La 4f": 2, "the rest": 14}, "states_at_the_fermi_level_per_eV_per_atom_of_its_element": {"La 5d": 0.17, "La 4f": 0.059, "Ir 5d": 0.58, "P 3p": 0.16}}, "structure": {"cell": {"a": 4.051, "c": 10.631}, "sites": [["La", "2a", 0, 0, 0], ["Ir", "2a", 0, 0, 0.4173], ["Ir", "4b", 0, 0.5, 0.2424], ["P", "2a", 0, 0, 0.6309]], "relaxed_in": "r²SCAN", "starting_structure": "a guess, made by putting other elements into another crystal's structure, and relaxing or resizing it with learned potentials"}, "ground_state": {"method": "r²SCAN", "program": "our DFT code", "energy_above_hull_meV_per_atom": 33, "magnetic_order": "none"}, "notes_on_the_results": {"notes": ["Within 1.5 eV of the Fermi level the density of states, per eV and atom and averaged over about 0.1 eV, is highest (1.70) at −0.80 eV. It stays above half of that from −1.33 to −0.53 eV. Within 1.5 eV of the Fermi level it is lowest (0.26) at +1.45 eV."]}, "run_times": {"this_property": ["Our DFT code, r²SCAN single point with density of states (5 atoms, 9×9×9 k-mesh, 17×17×17 k-mesh for the density of states): 62 s on 4 vCPUs (AMD EPYC)."]}}